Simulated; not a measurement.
{"formula": "Ba4PtCu3", "space_group": "Pmm2", "property": "Bader charges", "method": {"name": "r²SCAN, with Bader's analysis of the density", "program": "our DFT code", "known_error": "In our tests on over 100 crystals, our DFT code's and VASP's mean charges of an element differed by 0.01 e in the median, and by about 0.3 e at most, in perchlorates, where our DFT code's match a calculation with all the electrons."}, "notes": ["Sites are numbered by element in the order of the structure's list, and are given only where an element's atoms differ by 0.05 e or more.", "A Bader charge is not an oxidation state: in a salt it's usually smaller, and in an alloy it also counts how the atoms share the space.", "Our own script averages the atoms' charges, and gives any maximum of the density on a bond between two like atoms of a non-metal or metalloid to those atoms.", "Electrons between the atoms, as in an electride, count as an atom's unless the density has a maximum there.", "The values leave out spin–orbit coupling."], "structure": {"cell": {"a": 4.553, "b": 4.526, "c": 12.408}, "sites": [["Ba", "1a", 0, 0, 0], ["Ba", "1b", 0, 0.5, 0.2818], ["Ba", "1c", 0.5, 0, 0.5249], ["Ba", "1d", 0.5, 0.5, 0.7891], ["Pt", "1a", 0, 0, 0.7141], ["Cu", "1b", 0, 0.5, 0.6054], ["Cu", "1c", 0.5, 0, 0.1868], ["Cu", "1d", 0.5, 0.5, 0.0957]], "relaxed_in": "r²SCAN", "starting_structure": "a guess, made by putting other elements into a known structure and scaling its cell"}, "values": {"mean_charges_e": {"Ba": 1.06, "Pt": -1.55, "Cu": -0.9}, "charges_of_unlike_sites_e": {"Ba1": 1.05, "Ba2": 1.02, "Ba3": 1.07, "Ba4": 1.12, "Cu1": -0.75, "Cu2": -0.99, "Cu3": -0.97}, "mean_basin_volumes_Å3": {"Ba": 32.9, "Pt": 35.0, "Cu": 29.7}}, "ground_state": {"method": "r²SCAN", "program": "our DFT code", "energy_above_hull_meV_per_atom": 82, "magnetic_order": "none"}, "run_times": {"this_property": ["Our DFT code, r²SCAN single point with Bader charges (8 atoms, 336 k-points): 76 s on 4 vCPUs (AMD EPYC)."]}}